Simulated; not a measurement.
{"material": "I4/mmm Li₂CN₂(101) on P4mm BaTiO₃(110)", "family": "junctions of semiconductors and insulators", "design": {"substrate": "BaTiO3", "film": "Li2CN2", "fit": 1}, "method": "One abrupt interface between two stoichiometric slabs in vacuum, at 0 K, with the film strained to the substrate. Indices are on the axes of each space group's standard setting. Each crystal was relaxed beforehand in r²SCAN+rVV10 in VASP. The learned potential PET-MAD ranked its faces and endings, and with D3 chose the arrangement, and but for magnetic metals and some other magnets set the film's thinning and inner displacements and each slab's far face, which DFT holds as they are. r²SCAN+rVV10 in our DFT code (PAW, 480 eV, dipole correction) relaxed up to 6 Å on each side of the interface, and the same atoms of each slab alone, for up to three pairs of endings. The values are those of the pair with the highest work of separation less the cost of its two cuts, which is the potential's less what the bare slabs gain in DFT. Band edges are those of the unstrained bulk crystals in HSE06, plus any spin–orbit shift from r²SCAN in VASP, lined up by the atoms' potentials in each slab's middle, and followed to the interface along any field there.", "check_against_measurements": {"summary": "The valence offsets were compared with published measurements on 103 pairs, whatever face was measured, and the conduction offsets on 40, many of them derived from measured gaps. They were 0.91 and 0.93 eV off (root mean square). Half of the valence offsets were within 0.38 eV, but 19 missed by over 1 eV, and the worst by 3.9 eV. Sorted afterwards, those with a face that is said to be made neutral by a partly filled plane, or with a warning of a field, did no better than predicting no change, and those with a gap of over 6 eV were about 1.2 eV off. The work and the dipole are unchecked. About a fifth of the library was added after this comparison: most of its magnets, ordered alloys and semimetals, every crystal of over 24 atoms, and those with Pr, Nd or a noble gas.", "properties": {"valence offset": {"bar": "missed, with a mean error in a change of 0.92 eV, against a bar of 0.35 and 1.76 for predicting no change", "least_change_taken_as_resolved": "0.95 eV"}, "conduction offset": {"bar": "missed, with a mean error in a change of 0.70 eV, against a bar of 0.35 and 1.42 for predicting no change", "least_change_taken_as_resolved": "0.95 eV"}}}, "known_limit": "Our DFT code often warns that a k-mesh, which is shifted off Γ, lacks the crystal's symmetry. For 107 bulk crystals with that warning, the HSE06 gaps were within 0.1 eV of VASP's. Its effect on the slabs is untested.", "warnings": ["Nothing tests how far the two crystals would react in time, or whether this interface could be grown. Other faces, endings or oxygen contents can give very different values."], "caution": "Some of these results are doubtful; see the notes after them.", "substrate": {"formula": "BaTiO3", "space_group": "P4mm", "lattice_lengths_A": [3.976, 3.976, 4.038], "face": "(110)", "cells_in_the_ending": 1, "outer_planes_before_relaxing": "O, BaTiO at 1.4 Å, O₂ at 2.8 Å (the cut goes through a plane of O₂, and leaves it partly filled, with O)", "on_the_relaxed_bare_face": "each element's outermost atom lies at a depth of 0.0 Å for O, 1.0 Å for Ba and 1.2 Å for Ti", "hse06_gap_eV": 3.28, "r2scan_rvv10_gap_without_spin_orbit_coupling_eV": 2.21, "spin_orbit_coupling_included": true, "bare_ionisation_energy_eV": 6.91, "bare_electron_affinity_eV": 3.62}, "film": {"formula": "Li2CN2", "space_group": "I4/mmm", "lattice_lengths_A": [3.635, 3.635, 8.727], "face": "(101)", "cells_in_the_ending": 1, "outer_planes_before_relaxing": "Li, N at 0.4 Å, C at 0.8 Å, N at 1.3 Å", "on_the_relaxed_bare_face": "each element's outermost atom lies at a depth of 0.0 Å for Li, 0.4 Å for N and 0.7 Å for C", "note": "The lattice lengths are the unstrained crystal's, and the bare levels the strained film's.", "hse06_gap_eV": 4.92, "r2scan_rvv10_gap_without_spin_orbit_coupling_eV": 3.94, "spin_orbit_coupling_included": false, "bare_ionisation_energy_eV": 4.99, "bare_electron_affinity_eV": 0.07}, "fit": "4 cells of Li₂CN₂(101) on 3 of BaTiO₃(110), with [010] along [1-11], in 68.1 Å² and 225 atoms; the film is strained by +4.2% and −4.8% in the plane and −0.4% along its normal", "values": {"valence_offset_eV": 0.95, "conduction_offset_eV": 2.58, "work_of_separation_J_per_m2": 0.69, "shortest_distance_across_A": 1.81, "interface_dipole_eV": -0.97, "alignment": "staggered (type II), with the lower conduction edge in BaTiO₃ and the higher valence edge in Li₂CN₂"}, "standard_errors": {}, "definitions": {"valence_offset_eV": "The film's valence edge less the substrate's.", "conduction_offset_eV": "The film's conduction edge less the substrate's.", "work_of_separation_J_per_m2": "The energy to part the interface into two relaxed slabs, with the film still strained.", "shortest_distance_across_A": "The shortest distance between an atom of the substrate and one of the film.", "interface_dipole_eV": "How far joining raises the film's levels against the substrate's, from where a common vacuum level puts them."}, "search": ["the learned potential PET-MAD, with D3's dispersion, relaxed 32 placings, and has a work of separation of 0.77 J/m² for this one", "BaTiO₃ ends, before relaxing and in one cell of its face, in O, BaTiO at 1.4 Å, O₂ at 2.8 Å (the cut goes through a plane of O₂, and leaves it partly filled, with O)", "Li₂CN₂ ends, before relaxing and in one cell of its face, in Li, N at 0.4 Å, C at 0.8 Å, N at 1.3 Å"], "other_endings": [], "bonding": "shortest distance across 1.81 Å (Li–O, the film's atom first); contacts within 1.17 times their covalent radii and 0.7 Å of both atoms' shortest: Li–O 5.9 per nm² at 1.81–2.07 Å, N–Ti 1.5 per nm² at 2.28 Å, N–Ba 1.5 per nm² at 3.08 Å, Li–Ba 1.5 per nm² at 3.63 Å", "structure": {"cell_A": [[4.038, 5.623, 0.0], [-8.076, 5.623, 0.0], [0.0, 0.0, 53.76]], "symbols": "O Ba Ti O O O Ba Ti O O O Ba Ti O O O Ba Ti O O O Ba Ti O O O Ba Ti O O O Ba Ti O O O Ba Ti O O O Ba Ti O O O Ba Ti O O O Ba Ti O O O Ba Ti O O O Ba Ti O O O Ba Ti O O O Ba Ti O O O Ba Ti O O O Ba Ti O O O Ba Ti O O O Ba Ti O O O Ba Ti O O O Ba Ti O O Li N C N Li Li N C N Li Li N C N Li Li N C N Li Li N C N Li Li N C N Li Li N C N Li Li N C N Li Li N C N Li Li N C N Li Li N C N Li Li N C N Li Li N C N Li Li N C N Li Li N C N Li Li N C N Li Li N C N Li Li N C N Li Li N C N Li Li N C N Li Li N C N Li Li N C N Li Li N C N Li Li N C N Li", "substrate_atoms": 105, "positions_from_the_learned_potential_A": [[-2.06, 7.02, 7.43], [-4.04, 5.62, 8.45], [-1.98, 8.22, 8.69], [-4.11, 2.93, 8.61], [-6.12, 4.35, 9.93], [-2.05, 7.08, 10.1], [-4.02, 8.41, 11.45], [-1.93, 5.54, 11.4], [-0.09, 5.61, 11.4], [-2.06, 7.03, 12.83], [-2.06, 9.84, 12.83], [-4.03, 5.62, 14.23], [-1.95, 8.43, 14.23], [-0.08, 8.43, 14.23], [-2.06, 9.84, 15.64], [-2.06, 7.03, 15.64], [-4.03, 8.43, 17.05], [-1.95, 5.62, 17.05], [-0.08, 5.62, 17.05], [-2.06, 7.03, 18.45], [-2.06, 9.84, 18.45], [-4.03, 5.62, 19.86], [-1.95, 8.43, 19.86], [-0.08, 8.43, 19.86], [-6.1, 4.25, 21.3], [-2.07, 7.09, 21.24], [-4.03, 8.46, 22.6], [-1.94, 5.55, 22.69], [-0.1, 5.66, 22.69], [-2.06, 7.1, 24.02], [-6.07, 4.37, 24.16], [-4.01, 5.62, 25.68], [-2.04, 8.31, 25.33], [-4.17, 2.96, 25.65], [-2.13, 7.25, 26.75], [-6.1, 7.02, 7.43], [-4.04, 11.24, 8.45], [-6.02, 8.22, 8.69], [-4.11, 8.55, 8.61], [1.96, 4.35, 9.93], [-6.09, 7.08, 10.1], [0.02, 2.79, 11.45], [-5.97, 5.54, 11.4], [-4.13, 5.61, 11.4], [-6.1, 7.03, 12.83], [1.97, 4.22, 12.83], [-8.06, 5.62, 14.23], [-5.99, 8.43, 14.23], [-4.12, 8.43, 14.23], [1.97, 4.22, 15.64], [-6.1, 7.03, 15.64], [0.01, 2.81, 17.05], [-5.99, 5.62, 17.05], [-4.12, 5.62, 17.05], [-6.1, 7.03, 18.45], [1.97, 4.22, 18.45], [-8.06, 5.62, 19.86], [-5.99, 8.43, 19.86], [-4.12, 8.43, 19.86], [1.98, 4.23, 21.31], [-6.1, 7.04, 21.24], [-0.02, 2.83, 22.66], [-5.95, 5.58, 22.64], [-4.12, 5.66, 22.68], [-6.08, 7.12, 23.94], [1.93, 4.39, 24.2], [-8.05, 5.65, 25.57], [-6.0, 8.28, 25.29], [-4.11, 8.6, 25.4], [-6.07, 7.11, 26.61], [1.97, 7.02, 7.43], [-0.0, 5.62, 8.45], [-1.98, 2.59, 8.69], [-0.07, 2.93, 8.61], [-2.08, 4.35, 9.93], [-2.05, 1.46, 10.1], [0.02, 8.41, 11.45], [2.1, 5.54, 11.4], [3.95, 5.61, 11.4], [1.97, 7.03, 12.83], [-2.06, 4.22, 12.83], [0.01, 5.62, 14.23], [-1.95, 2.81, 14.23], [-0.08, 2.81, 14.23], [-2.06, 4.22, 15.64], [1.97, 7.03, 15.64], [-4.03, 2.81, 17.05], [2.09, 5.62, 17.05], [3.95, 5.62, 17.05], [1.97, 7.03, 18.45], [-2.06, 4.22, 18.45], [0.01, 5.62, 19.86], [-1.95, 2.81, 19.86], [-0.08, 2.81, 19.86], [-2.06, 4.24, 21.29], [-2.07, 1.44, 21.25], [-4.0, 2.81, 22.68], [2.08, 5.63, 22.73], [3.93, 5.65, 22.72], [-2.09, 1.52, 24.03], [-2.09, 4.38, 24.14], [-0.03, 5.61, 25.67], [-1.93, 2.66, 25.6], [-0.04, 2.89, 25.45], [2.03, 6.91, 26.65], [-7.22, 5.19, 46.33], [-6.9, 7.09, 45.94], [0.21, 2.12, 45.59], [-0.76, 2.78, 45.22], [-2.53, 1.92, 44.74], [-0.75, 2.77, 43.14], [-2.55, 1.93, 42.67], [-6.52, 6.81, 42.25], [0.61, 1.84, 41.84], [-1.24, 0.98, 41.43], [0.43, 1.9, 39.79], [-1.42, 1.03, 39.38], [-2.33, 1.72, 38.94], [-6.27, 6.64, 38.49], [-0.05, 0.15, 38.09], [-6.45, 6.69, 36.45], [-0.23, 0.2, 36.04], [-1.14, 0.89, 35.6], [-2.05, 1.59, 35.15], [-6.93, 4.94, 34.74], [-2.23, 1.64, 33.1], [-7.06, 5.04, 32.65], [-8.0, 5.71, 32.22], [-0.85, 0.76, 31.79], [-0.74, 2.72, 31.36], [-0.87, 0.81, 29.61], [-0.7, 2.83, 29.21], [0.63, 5.98, 29.12], [-7.52, 5.28, 28.56], [-6.86, 7.17, 28.23], [-2.17, 3.78, 46.33], [-1.85, 5.68, 45.94], [-2.82, 6.34, 45.59], [-3.79, 7.0, 45.22], [-5.55, 6.13, 44.74], [-3.78, 6.99, 43.14], [-5.58, 6.15, 42.67], [-1.48, 5.4, 42.25], [-2.42, 6.06, 41.84], [-4.27, 5.2, 41.43], [-2.6, 6.11, 39.79], [-4.45, 5.25, 39.38], [-5.36, 5.94, 38.94], [-1.23, 5.23, 38.49], [-3.08, 4.37, 38.09], [-1.41, 5.28, 36.45], [-3.25, 4.42, 36.04], [-4.17, 5.11, 35.6], [-5.08, 5.8, 35.15], [-1.88, 3.54, 34.74], [-5.26, 5.86, 33.1], [-2.01, 3.62, 32.7], [-2.99, 4.23, 32.29], [-3.96, 4.84, 31.86], [-3.63, 6.81, 31.45], [-3.87, 4.74, 29.79], [-3.44, 6.6, 29.4], [-6.53, 4.62, 28.84], [-1.93, 4.04, 27.44], [-2.04, 6.03, 28.15], [-5.2, 8.0, 46.33], [-4.88, 9.9, 45.94], [2.23, 4.93, 45.59], [1.26, 5.59, 45.22], [-0.51, 4.73, 44.74], [1.27, 5.58, 43.14], [-0.53, 4.74, 42.67], [-4.51, 9.62, 42.25], [2.63, 4.66, 41.84], [0.78, 3.79, 41.43], [2.45, 4.71, 39.79], [0.6, 3.84, 39.38], [-0.32, 4.54, 38.94], [-4.26, 9.45, 38.49], [1.97, 2.96, 38.09], [-4.44, 9.5, 36.45], [1.79, 3.01, 36.04], [0.88, 3.7, 35.6], [-0.03, 4.4, 35.15], [-4.91, 7.75, 34.74], [-0.21, 4.45, 33.1], [-5.02, 7.82, 32.7], [-6.0, 8.45, 32.32], [1.1, 3.47, 31.95], [1.44, 5.43, 31.43], [1.12, 3.42, 29.94], [1.58, 5.25, 29.38], [-1.31, 3.43, 28.33], [-5.43, 8.01, 29.29], [-5.06, 9.79, 28.67], [-0.15, 6.59, 46.33], [-3.87, 2.87, 45.94], [-4.84, 3.53, 45.59], [-5.81, 4.19, 45.22], [-3.53, 8.94, 44.74], [-5.8, 4.18, 43.14], [-3.56, 8.96, 42.67], [-3.5, 2.59, 42.25], [-4.44, 3.25, 41.84], [-2.25, 8.01, 41.43], [-4.62, 3.3, 39.79], [-2.43, 8.06, 39.38], [-3.34, 8.75, 38.94], [-3.25, 2.42, 38.49], [-1.06, 7.18, 38.09], [-3.43, 2.47, 36.45], [-1.24, 7.23, 36.04], [-2.15, 7.92, 35.6], [-3.06, 8.62, 35.15], [0.14, 6.35, 34.74], [-3.24, 8.67, 33.1], [0.04, 6.42, 32.68], [-0.92, 7.08, 32.29], [-1.87, 7.74, 31.89], [-5.74, 4.07, 31.37], [-1.73, 7.66, 29.84], [-5.54, 3.96, 29.13], [-4.45, 7.31, 29.32], [-0.33, 6.68, 28.86], [-0.52, 8.21, 27.62]], "relaxed_positions_A": [[-2.06, 7.02, 7.43], [-4.04, 5.62, 8.45], [-1.98, 8.22, 8.69], [-4.11, 2.93, 8.61], [-6.12, 4.35, 9.93], [-2.05, 7.08, 10.1], [-4.02, 8.41, 11.45], [-1.93, 5.54, 11.4], [-0.09, 5.61, 11.4], [-2.06, 7.03, 12.83], [-2.06, 9.84, 12.83], [-4.03, 5.62, 14.23], [-1.95, 8.43, 14.23], [-0.08, 8.43, 14.23], [-2.06, 9.84, 15.64], [-2.06, 7.03, 15.64], [-4.03, 8.43, 17.05], [-1.95, 5.62, 17.05], [-0.08, 5.62, 17.05], [-2.06, 7.03, 18.45], [-2.06, 9.84, 18.45], [-4.03, 5.62, 19.86], [-1.95, 8.43, 19.86], [-0.08, 8.43, 19.86], [-6.1, 4.25, 21.29], [-2.07, 7.09, 21.24], [-4.03, 8.47, 22.6], [-1.94, 5.56, 22.68], [-0.09, 5.66, 22.69], [-2.06, 7.11, 24.01], [-6.07, 4.38, 24.17], [-4.01, 5.63, 25.67], [-2.06, 8.31, 25.33], [-4.16, 2.96, 25.64], [-2.11, 7.22, 26.73], [-6.1, 7.02, 7.43], [-4.04, 11.24, 8.45], [-6.02, 8.22, 8.69], [-4.11, 8.55, 8.61], [1.96, 4.35, 9.93], [-6.09, 7.08, 10.1], [0.02, 2.79, 11.45], [-5.97, 5.54, 11.4], [-4.13, 5.61, 11.4], [-6.1, 7.03, 12.83], [1.97, 4.22, 12.83], [-8.06, 5.62, 14.23], [-5.99, 8.43, 14.23], [-4.12, 8.43, 14.23], [1.97, 4.22, 15.64], [-6.1, 7.03, 15.64], [0.01, 2.81, 17.05], [-5.99, 5.62, 17.05], [-4.12, 5.62, 17.05], [-6.1, 7.03, 18.45], [1.97, 4.22, 18.45], [-8.06, 5.62, 19.86], [-5.99, 8.43, 19.86], [-4.12, 8.43, 19.86], [1.97, 4.23, 21.3], [-6.1, 7.04, 21.24], [-0.02, 2.83, 22.66], [-5.95, 5.59, 22.64], [-4.12, 5.66, 22.67], [-6.08, 7.12, 23.94], [1.93, 4.39, 24.19], [-8.06, 5.65, 25.56], [-6.02, 8.28, 25.3], [-4.1, 8.59, 25.39], [-6.07, 7.09, 26.6], [1.97, 7.02, 7.43], [-0.0, 5.62, 8.45], [-1.98, 2.59, 8.69], [-0.07, 2.93, 8.61], [-2.08, 4.35, 9.93], [-2.05, 1.46, 10.1], [0.02, 8.41, 11.45], [2.1, 5.54, 11.4], [3.95, 5.61, 11.4], [1.97, 7.03, 12.83], [-2.06, 4.22, 12.83], [0.01, 5.62, 14.23], [-1.95, 2.81, 14.23], [-0.08, 2.81, 14.23], [-2.06, 4.22, 15.64], [1.97, 7.03, 15.64], [-4.03, 2.81, 17.05], [2.09, 5.62, 17.05], [3.95, 5.62, 17.05], [1.97, 7.03, 18.45], [-2.06, 4.22, 18.45], [0.01, 5.62, 19.86], [-1.95, 2.81, 19.86], [-0.08, 2.81, 19.86], [-2.06, 4.24, 21.28], [-2.07, 1.45, 21.24], [-4.0, 2.82, 22.69], [2.08, 5.64, 22.73], [3.94, 5.66, 22.71], [-2.08, 1.52, 24.02], [-2.09, 4.38, 24.13], [-0.04, 5.61, 25.64], [-1.95, 2.66, 25.61], [-0.03, 2.89, 25.45], [2.03, 6.9, 26.63], [-7.23, 5.19, 46.33], [-6.91, 7.1, 45.94], [0.2, 2.13, 45.59], [-0.77, 2.79, 45.22], [-2.53, 1.92, 44.74], [-0.76, 2.78, 43.13], [-2.56, 1.94, 42.67], [-6.53, 6.81, 42.25], [0.6, 1.85, 41.84], [-1.25, 0.99, 41.43], [0.42, 1.9, 39.79], [-1.43, 1.04, 39.38], [-2.34, 1.73, 38.94], [-6.28, 6.64, 38.49], [-0.06, 0.16, 38.09], [-6.46, 6.69, 36.45], [-0.23, 0.2, 36.04], [-1.15, 0.9, 35.6], [-2.06, 1.59, 35.15], [-6.94, 4.95, 34.74], [-2.24, 1.64, 33.1], [-7.07, 5.03, 32.65], [-8.0, 5.71, 32.22], [-0.86, 0.76, 31.79], [-0.73, 2.71, 31.36], [-0.86, 0.81, 29.62], [-0.68, 2.82, 29.19], [0.63, 5.97, 29.11], [-7.51, 5.29, 28.58], [-6.85, 7.17, 28.24], [-2.18, 3.79, 46.33], [-1.86, 5.69, 45.94], [-2.83, 6.34, 45.59], [-3.8, 7.0, 45.22], [-5.56, 6.14, 44.74], [-3.79, 6.99, 43.13], [-5.59, 6.16, 42.67], [-1.49, 5.41, 42.25], [-2.43, 6.07, 41.84], [-4.28, 5.2, 41.43], [-2.61, 6.12, 39.79], [-4.46, 5.25, 39.38], [-5.37, 5.95, 38.94], [-1.24, 5.24, 38.49], [-3.08, 4.37, 38.09], [-1.42, 5.29, 36.45], [-3.26, 4.42, 36.04], [-4.18, 5.12, 35.6], [-5.09, 5.81, 35.15], [-1.89, 3.54, 34.74], [-5.27, 5.86, 33.1], [-2.01, 3.62, 32.69], [-2.99, 4.23, 32.29], [-3.97, 4.84, 31.87], [-3.62, 6.8, 31.47], [-3.86, 4.73, 29.81], [-3.44, 6.59, 29.39], [-6.52, 4.61, 28.86], [-1.92, 4.03, 27.43], [-2.02, 6.01, 28.15], [-5.21, 8.01, 46.33], [-4.89, 9.91, 45.94], [2.22, 4.94, 45.59], [1.25, 5.6, 45.22], [-0.51, 4.73, 44.74], [1.26, 5.59, 43.13], [-0.54, 4.75, 42.67], [-4.51, 9.62, 42.25], [2.62, 4.66, 41.84], [0.77, 3.8, 41.43], [2.44, 4.71, 39.79], [0.59, 3.85, 39.38], [-0.32, 4.54, 38.94], [-4.26, 9.45, 38.49], [1.96, 2.97, 38.09], [-4.44, 9.51, 36.45], [1.78, 3.02, 36.04], [0.87, 3.71, 35.6], [-0.04, 4.4, 35.15], [-4.92, 7.76, 34.74], [-0.22, 4.46, 33.1], [-5.02, 7.81, 32.69], [-6.0, 8.45, 32.33], [1.09, 3.46, 31.95], [1.46, 5.4, 31.44], [1.12, 3.4, 29.94], [1.58, 5.24, 29.37], [-1.3, 3.41, 28.32], [-5.44, 8.0, 29.32], [-5.04, 9.77, 28.71], [-0.16, 6.6, 46.33], [-3.88, 2.88, 45.94], [-4.85, 3.53, 45.59], [-5.82, 4.19, 45.22], [-3.54, 8.95, 44.74], [-5.81, 4.18, 43.13], [-3.57, 8.97, 42.67], [-3.5, 2.59, 42.25], [-4.45, 3.26, 41.84], [-2.26, 8.02, 41.43], [-4.63, 3.31, 39.79], [-2.44, 8.06, 39.38], [-3.35, 8.76, 38.94], [-3.25, 2.42, 38.49], [-1.07, 7.18, 38.09], [-3.43, 2.48, 36.45], [-1.24, 7.23, 36.04], [-2.16, 7.93, 35.6], [-3.07, 8.62, 35.15], [0.13, 6.35, 34.74], [-3.25, 8.67, 33.1], [0.05, 6.41, 32.67], [-0.92, 7.08, 32.29], [-1.88, 7.74, 31.9], [-5.76, 4.07, 31.39], [-1.72, 7.65, 29.86], [-5.54, 3.94, 29.14], [-4.44, 7.3, 29.32], [-0.32, 6.69, 28.87], [-0.52, 8.2, 27.62]], "largest_force_eV_per_A": 0.053}, "notes_on_the_results": {"warnings": ["BaTiO₃'s bare levels, and so the dipole, are those of its partly filled plane, and may be far from a real surface's. So may the line-up, where the crystals hardly bond.", "The joined cell has rearranged, moving an atom of N in Li₂CN₂ by 1.3 Å, and another search could end elsewhere."]}, "run_times": ["structure search with the learned potential PET-MAD and D3 (225 atoms): 754 s on 16 vCPUs (Intel Xeon).", "r²SCAN+rVV10 potentials and edges of a bulk crystal in our DFT code, 2 runs (5 atoms): 3 to 7 s each on 16 vCPUs (AMD EPYC, Intel Xeon).", "HSE06 band edges of a bulk crystal in our DFT code, 2 runs (5 atoms): 5 to 14 s each on 16 vCPUs (AMD EPYC, Intel Xeon).", "r²SCAN+rVV10 relaxation of a slab in our DFT code, 3 runs (105 to 225 atoms): 53 to 526 s each on 16 vCPUs (AMD EPYC, Intel Xeon).", "r²SCAN+rVV10 single point of a slab in our DFT code, 3 runs (105 to 225 atoms): 23 to 214 s each on 16 vCPUs (AMD EPYC)."]}